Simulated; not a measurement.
{"series": "The ideal strength of diamond-cubic C in tension along [1 0 0], by pressure", "what_changes": "the hydrostatic pressure", "about": "These values are gathered from the members' own records, and the series may have further members that aren't given here. A pair of members is compared in the methods that have both. The methods disagree on it if two put it in opposite orders, each by more than any stated margin, and it's otherwise too close to tell if one is within that margin. Signs are counted likewise. A percentage is null where the mean size is within the margin. Agreement between methods doesn't show that they're right.", "quantities": [{"quantity": "the peak stress, in GPa", "methods_and_checks": [{"for": ["-2 GPa", "4 GPa", "8 GPa"], "about": "The ideal strength is the first peak of the true stress against the engineering strain, along a path that keeps the cell's periodicity and the symmetry that the load leaves. It is an upper bound for a crystal with no defects, and real ones usually fail far below it. Each functional followed its own path in VASP 6.6.1 (a patched build), but any value of HSE06's is an estimate from a single point. Values of this sort haven't been checked against measurements."}, {"for": ["0 GPa"], "about": "The ideal strength is the first peak of the true stress against the engineering strain, along a path that keeps the cell's periodicity and the symmetry that the load leaves. It is an upper bound for a crystal with no defects, and real ones usually fail far below it. Each functional followed its own path in VASP 6.6.1 (a patched build), but any value of HSE06's is an estimate from a single point. On the cases calculated so far, the main method missed its check against published measurements, most of them taken from abstracts or at second hand: the limit in tension should be at least the strength of the best whiskers, nanowires and sheets, and was 2.4 times that at the median of 31 axes. But it was over 10% below in 5, mostly fcc metals along [1 1 0], whose measurements are themselves doubtful. Over all, the order was right in 84% of the pairs whose measurements differ by over 30%."}], "members": [{"member": "-2 GPa", "r2SCAN": 209.5, "PBEsol": 210.2, "RPBE": 191.2, "HSE06": 223.3}, {"member": "0 GPa", "r2SCAN": 214.0, "PBEsol": 214.5, "RPBE": 195.7, "HSE06": 227.7}, {"member": "4 GPa", "note": "In r²SCAN the path becomes unstable at about 32.0% strain and 216.7 GPa, which is 97% of its highest stress, by a long elastic wave that runs along about (1, 0, 0) in x, y and z and moves the atoms along (0, 0, 1). Beyond that the crystal would leave this path. It may fail there, or turn into a less symmetric form that carries more, which wasn't followed.", "r2SCAN": 222.7, "PBEsol": 222.7, "RPBE": 204.5, "HSE06": 236.4}, {"member": "8 GPa", "r2SCAN": 231.1, "PBEsol": 230.7, "RPBE": 213.0, "HSE06": 244.9}], "agreement": {"margin": 0.2, "all methods": {"on_each_member's_sign": {"agree": 4, "disagree": 0}, "on_each_pair's_order": {"agree": 6, "disagree": 0}}, "PBEsol against r2SCAN": {"on_each_member's_sign": {"agree": 4, "disagree": 0}, "on_each_pair's_order": {"agree": 6, "disagree": 0}, "mean_difference": 0.2, "mean_absolute_difference_as_percent_of_the_mean_size": 0.2, "mean_absolute_difference_in_changes_between_members_as_percent_of_their_mean_size": 5.2}, "RPBE against r2SCAN": {"on_each_member's_sign": {"agree": 4, "disagree": 0}, "on_each_pair's_order": {"agree": 6, "disagree": 0}, "mean_difference": -18.2, "mean_absolute_difference_as_percent_of_the_mean_size": 8.3, "mean_absolute_difference_in_changes_between_members_as_percent_of_their_mean_size": 1.0}, "HSE06 against r2SCAN": {"on_each_member's_sign": {"agree": 4, "disagree": 0}, "on_each_pair's_order": {"agree": 6, "disagree": 0}, "mean_difference": 13.8, "mean_absolute_difference_as_percent_of_the_mean_size": 6.3, "mean_absolute_difference_in_changes_between_members_as_percent_of_their_mean_size": 0.5}}}, {"quantity": "the strain at the peak, in per cent", "methods_and_checks": [{"for": ["-2 GPa", "4 GPa", "8 GPa"], "about": "The ideal strength is the first peak of the true stress against the engineering strain, along a path that keeps the cell's periodicity and the symmetry that the load leaves. It is an upper bound for a crystal with no defects, and real ones usually fail far below it. Each functional followed its own path in VASP 6.6.1 (a patched build), but any value of HSE06's is an estimate from a single point. Values of this sort haven't been checked against measurements."}, {"for": ["0 GPa"], "about": "The ideal strength is the first peak of the true stress against the engineering strain, along a path that keeps the cell's periodicity and the symmetry that the load leaves. It is an upper bound for a crystal with no defects, and real ones usually fail far below it. Each functional followed its own path in VASP 6.6.1 (a patched build), but any value of HSE06's is an estimate from a single point. On the cases calculated so far, the main method missed its check against published measurements, most of them taken from abstracts or at second hand: the limit in tension should be at least the strength of the best whiskers, nanowires and sheets, and was 2.4 times that at the median of 31 axes. But it was over 10% below in 5, mostly fcc metals along [1 1 0], whose measurements are themselves doubtful. Over all, the order was right in 84% of the pairs whose measurements differ by over 30%."}], "members": [{"member": "-2 GPa", "r2SCAN": 37.5, "PBEsol": 37.5, "RPBE": 37.5}, {"member": "0 GPa", "r2SCAN": 37.5, "PBEsol": 37.5, "RPBE": 37.5}, {"member": "4 GPa", "note": "In r²SCAN the path becomes unstable at about 32.0% strain and 216.7 GPa, which is 97% of its highest stress, by a long elastic wave that runs along about (1, 0, 0) in x, y and z and moves the atoms along (0, 0, 1). Beyond that the crystal would leave this path. It may fail there, or turn into a less symmetric form that carries more, which wasn't followed.", "r2SCAN": 37.5, "PBEsol": 37.5, "RPBE": 37.5}, {"member": "8 GPa", "r2SCAN": 37.5, "PBEsol": 37.5, "RPBE": 37.5}], "agreement": {"margin": 2.0, "all methods": {"on_each_member's_sign": {"agree": 4, "disagree": 0}, "on_each_pair's_order": {"agree": 0, "disagree": 0, "too_close_to_tell": 6}}, "PBEsol against r2SCAN": {"on_each_member's_sign": {"agree": 4, "disagree": 0}, "on_each_pair's_order": {"agree": 0, "disagree": 0, "too_close_to_tell": 6}, "mean_difference": 0.0, "mean_absolute_difference_as_percent_of_the_mean_size": 0.0, "mean_absolute_difference_in_changes_between_members_as_percent_of_their_mean_size": null}, "RPBE against r2SCAN": {"on_each_member's_sign": {"agree": 4, "disagree": 0}, "on_each_pair's_order": {"agree": 0, "disagree": 0, "too_close_to_tell": 6}, "mean_difference": 0.0, "mean_absolute_difference_as_percent_of_the_mean_size": 0.0, "mean_absolute_difference_in_changes_between_members_as_percent_of_their_mean_size": null}}}]}